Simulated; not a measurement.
{"series": "Paramagnetic pairs with Sc on a site of Hf in Hf₀.₅Zr₀.₅O₂ in hafnia's polar orthorhombic form, with Hf and Zr in alternate (001) planes, at the charge 0", "what_changes": "its partner (a small v is a vacancy)", "about": "These values are gathered from the members' own records, and the series may have further members that aren't given here. A pair of members is compared in the methods that have both. The methods disagree on it if two put it in opposite orders, each by more than any stated margin, and it's otherwise too close to tell if one is within that margin. Signs are counted likewise. A percentage is null where the mean size is within the margin. Agreement between methods doesn't show that they're right.", "quantities": [{"quantity": "the principal hyperfine coupling of ¹⁷⁷Hf, for the shell and along the axis where it's largest in HSE06, in MHz", "methods_and_checks": ["These are calculated by DFT in VASP, in HSE06, a dielectric-dependent PBE0, r²SCAN and PBEsol, all at HSE06's static structure, with no spin–orbit coupling. Even in the hybrids, a small isotropic part can be off by tens of per cent or more for that reason, as each record's tests on radicals show. Each cell has one k-point. For the same spin density a coupling goes as 1/S. Against measured couplings, HSE06's median error in size was 7% for nuclei other than transition-metal guests' own, which passed our check, and 39% for those, which missed it: d³ and d⁵ ions were too small, and the d⁷ and d⁸ ions of Co, Ni and Cu too large."], "members": [{"member": "C_O, S = 1/2", "note": "on site 2 of O's 4 kinds (2 Hf and 1 Zr at a mean 2.11 Å in the crystal); a small coupling of Zr is rough; never the lowest charge", "HSE06": 244.0, "DD-PBE0": 242.0, "r²SCAN": 234.0, "PBEsol": 226.0}, {"member": "Si_Hf, S = 1/2", "note": "a small coupling of Zr is rough; perhaps not the lowest state", "HSE06": -7.81, "DD-PBE0": -7.9, "r²SCAN": -9.45, "PBEsol": -9.15}, {"member": "Sr_Hf, S = 1/2", "note": "a small coupling of Zr is rough; perhaps not the lowest state", "HSE06": -27.1, "DD-PBE0": -25.7, "r²SCAN": -24.3, "PBEsol": -19.9}, {"member": "Ti_Hf, S = 1/2", "note": "a small coupling of Zr is rough; the PAW file's error in its metal's a is large; perhaps not the lowest state", "HSE06": 2.28, "DD-PBE0": 2.29, "r²SCAN": 1.94, "PBEsol": 1.33}, {"member": "W_Hf, S = 1/2", "note": "a small coupling of Zr is rough; the PAW file's error in its metal's a is large", "HSE06": 3.54, "DD-PBE0": 3.67, "r²SCAN": 3.73, "PBEsol": 4.24}, {"member": "v_O, S = 1/2", "note": "on site 2 of O's 4 kinds (2 Hf and 1 Zr at a mean 2.11 Å in the crystal); a small coupling of Zr is rough", "HSE06": 76.6, "DD-PBE0": 76.6, "r²SCAN": 75.9, "PBEsol": 78.8}], "agreement": {"margin": 1.0, "all methods": {"on_each_member's_sign": {"agree": 6, "disagree": 0}, "on_each_pair's_order": {"agree": 15, "disagree": 0}}, "DD-PBE0 against HSE06": {"on_each_member's_sign": {"agree": 6, "disagree": 0}, "on_each_pair's_order": {"agree": 15, "disagree": 0}, "mean_difference": -0.0917, "mean_absolute_difference_as_percent_of_the_mean_size": 1.0, "mean_absolute_difference_in_changes_between_members_as_percent_of_their_mean_size": 1.1}, "r²SCAN against HSE06": {"on_each_member's_sign": {"agree": 6, "disagree": 0}, "on_each_pair's_order": {"agree": 15, "disagree": 0}, "mean_difference": -1.61, "mean_absolute_difference_as_percent_of_the_mean_size": 4.3, "mean_absolute_difference_in_changes_between_members_as_percent_of_their_mean_size": 4.3}, "PBEsol against HSE06": {"on_each_member's_sign": {"agree": 6, "disagree": 0}, "on_each_pair's_order": {"agree": 15, "disagree": 0}, "mean_difference": -1.7, "mean_absolute_difference_as_percent_of_the_mean_size": 8.4, "mean_absolute_difference_in_changes_between_members_as_percent_of_their_mean_size": 8.6}}}, {"quantity": "the principal hyperfine coupling of ¹⁷O, for the shell and along the axis where it's largest in HSE06, in MHz", "methods_and_checks": ["These are calculated by DFT in VASP, in HSE06, a dielectric-dependent PBE0, r²SCAN and PBEsol, all at HSE06's static structure, with no spin–orbit coupling. Even in the hybrids, a small isotropic part can be off by tens of per cent or more for that reason, as each record's tests on radicals show. Each cell has one k-point. For the same spin density a coupling goes as 1/S. Against measured couplings, HSE06's median error in size was 7% for nuclei other than transition-metal guests' own, which passed our check, and 39% for those, which missed it: d³ and d⁵ ions were too small, and the d⁷ and d⁸ ions of Co, Ni and Cu too large."], "members": [{"member": "C_O, S = 1/2", "note": "on site 2 of O's 4 kinds (2 Hf and 1 Zr at a mean 2.11 Å in the crystal); a small coupling of Zr is rough; never the lowest charge", "HSE06": -68.1, "DD-PBE0": -66.6, "r²SCAN": -75.7, "PBEsol": -58.4}, {"member": "Si_Hf, S = 1/2", "note": "a small coupling of Zr is rough; perhaps not the lowest state", "HSE06": -278.0, "DD-PBE0": -268.0, "r²SCAN": -306.0, "PBEsol": -215.0}, {"member": "Sr_Hf, S = 1/2", "note": "a small coupling of Zr is rough; perhaps not the lowest state", "HSE06": -253.0, "DD-PBE0": -245.0, "r²SCAN": -272.0, "PBEsol": -197.0}, {"member": "Ti_Hf, S = 1/2", "note": "a small coupling of Zr is rough; the PAW file's error in its metal's a is large; perhaps not the lowest state", "HSE06": -288.0, "DD-PBE0": -277.0, "r²SCAN": -307.0, "PBEsol": -198.0}, {"member": "W_Hf, S = 1/2", "note": "a small coupling of Zr is rough; the PAW file's error in its metal's a is large", "HSE06": -18.2, "DD-PBE0": -17.9, "r²SCAN": -22.4, "PBEsol": -14.9}, {"member": "v_O, S = 1/2", "note": "on site 2 of O's 4 kinds (2 Hf and 1 Zr at a mean 2.11 Å in the crystal); a small coupling of Zr is rough", "HSE06": -20.0, "DD-PBE0": -19.7, "r²SCAN": -22.8, "PBEsol": -16.5}], "agreement": {"margin": 1.0, "all methods": {"on_each_member's_sign": {"agree": 6, "disagree": 0}, "on_each_pair's_order": {"agree": 12, "disagree": 1, "too_close_to_tell": 2}}, "DD-PBE0 against HSE06": {"on_each_member's_sign": {"agree": 6, "disagree": 0}, "on_each_pair's_order": {"agree": 15, "disagree": 0}, "mean_difference": 5.18, "mean_absolute_difference_as_percent_of_the_mean_size": 3.4, "mean_absolute_difference_in_changes_between_members_as_percent_of_their_mean_size": 3.9}, "r²SCAN against HSE06": {"on_each_member's_sign": {"agree": 6, "disagree": 0}, "on_each_pair's_order": {"agree": 13, "disagree": 0, "too_close_to_tell": 2}, "mean_difference": -13.4, "mean_absolute_difference_as_percent_of_the_mean_size": 8.7, "mean_absolute_difference_in_changes_between_members_as_percent_of_their_mean_size": 7.9}, "PBEsol against HSE06": {"on_each_member's_sign": {"agree": 6, "disagree": 0}, "on_each_pair's_order": {"agree": 13, "disagree": 1, "too_close_to_tell": 1}, "mean_difference": 37.6, "mean_absolute_difference_as_percent_of_the_mean_size": 24.4, "mean_absolute_difference_in_changes_between_members_as_percent_of_their_mean_size": 28.5}}}, {"quantity": "the principal hyperfine coupling of ⁹¹Zr, for the shell and along the axis where it's largest in HSE06, in MHz", "methods_and_checks": ["These are calculated by DFT in VASP, in HSE06, a dielectric-dependent PBE0, r²SCAN and PBEsol, all at HSE06's static structure, with no spin–orbit coupling. Even in the hybrids, a small isotropic part can be off by tens of per cent or more for that reason, as each record's tests on radicals show. Each cell has one k-point. For the same spin density a coupling goes as 1/S. Against measured couplings, HSE06's median error in size was 7% for nuclei other than transition-metal guests' own, which passed our check, and 39% for those, which missed it: d³ and d⁵ ions were too small, and the d⁷ and d⁸ ions of Co, Ni and Cu too large."], "members": [{"member": "C_O, S = 1/2", "note": "on site 2 of O's 4 kinds (2 Hf and 1 Zr at a mean 2.11 Å in the crystal); a small coupling of Zr is rough; never the lowest charge", "HSE06": -98.6, "DD-PBE0": -97.4, "r²SCAN": -89.3, "PBEsol": -94.0}, {"member": "Si_Hf, S = 1/2", "note": "a small coupling of Zr is rough; perhaps not the lowest state", "HSE06": 3.66, "DD-PBE0": 3.73, "r²SCAN": 3.96, "PBEsol": 4.36}, {"member": "Sr_Hf, S = 1/2", "note": "a small coupling of Zr is rough; perhaps not the lowest state", "HSE06": -29.6, "DD-PBE0": -29.8, "r²SCAN": -28.7, "PBEsol": -27.2}, {"member": "Ti_Hf, S = 1/2", "note": "a small coupling of Zr is rough; the PAW file's error in its metal's a is large; perhaps not the lowest state", "HSE06": 8.12, "DD-PBE0": 7.73, "r²SCAN": 7.45, "PBEsol": 6.11}, {"member": "W_Hf, S = 1/2", "note": "a small coupling of Zr is rough; the PAW file's error in its metal's a is large", "HSE06": -12.4, "DD-PBE0": -12.9, "r²SCAN": -11.5, "PBEsol": -14.0}, {"member": "v_O, S = 1/2", "note": "on site 2 of O's 4 kinds (2 Hf and 1 Zr at a mean 2.11 Å in the crystal); a small coupling of Zr is rough", "HSE06": -93.9, "DD-PBE0": -92.4, "PBEsol": -94.9}]}]}